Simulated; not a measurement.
{"series": "Pairs of a vacancy of Si with a defect on a site of C in 4H-SiC, at the charge +1", "what_changes": "the partner", "about": "These values are gathered from the members' own records, and the series may have further members that aren't given here. A pair of members is compared in the methods that have both. The methods disagree on it if two put it in opposite orders, each by more than any stated margin, and it's otherwise too close to tell if one is within that margin. Signs are counted likewise. A percentage is null where the mean size is within the margin. Agreement between methods doesn't show that they're right.", "quantities": [{"quantity": "the relaxation volume with the Fermi level tied to the conduction band's edge, in Å³", "methods_and_checks": ["Plane-wave PAW DFT, from supercells' stresses, with each method on its own lattice. Against measurements, and as a share of their mean size, HSE06 missed the volumes of 12 dopants in Si, Ge, GaAs and diamond by 20% on average, the pressure shifts of 16 levels in Si, Ge, GaAs and InP by 19%, and the traceless dipoles of 6 defects in Si and diamond by 26%, with every clear sign right. Most of those levels' shifts are largely the band's own. No other host was checked, and so no oxide or nitride."], "members": [{"member": "Cl on a site of C", "HSE06": 7.9, "DD-r²SCAN": 8.1, "r²SCAN": 8.1}, {"member": "F on a site of C", "HSE06": 3.5, "DD-r²SCAN": 3.4, "r²SCAN": 3.5}, {"member": "O on a site of C", "HSE06": 1.0, "DD-r²SCAN": 0.9, "r²SCAN": 0.8}, {"member": "S on a site of C", "HSE06": 8.7, "DD-r²SCAN": 8.8, "r²SCAN": 8.7}, {"member": "a vacancy of C", "HSE06": 0.8, "DD-r²SCAN": 1.1, "r²SCAN": 0.9}], "agreement": {"margin": 0.7, "all methods": {"on_each_member's_sign": {"agree": 5, "disagree": 0}, "on_each_pair's_order": {"agree": 8, "disagree": 0, "too_close_to_tell": 2}}, "DD-r²SCAN against HSE06": {"on_each_member's_sign": {"agree": 5, "disagree": 0}, "on_each_pair's_order": {"agree": 8, "disagree": 0, "too_close_to_tell": 2}, "mean_difference": 0.08, "mean_absolute_difference_as_percent_of_the_mean_size": 3.7, "mean_absolute_difference_in_changes_between_members_as_percent_of_their_mean_size": 4.8}, "r²SCAN against HSE06": {"on_each_member's_sign": {"agree": 5, "disagree": 0}, "on_each_pair's_order": {"agree": 8, "disagree": 0, "too_close_to_tell": 2}, "mean_difference": 0.02, "mean_absolute_difference_as_percent_of_the_mean_size": 2.3, "mean_absolute_difference_in_changes_between_members_as_percent_of_their_mean_size": 4.0}}}]}